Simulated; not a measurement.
{"material": "P6₃mc ZnS(10-10) [4H polytype] on Fm-3m NaBr(110)", "family": "junctions of semiconductors and insulators", "design": {"substrate": "NaBr", "film": "ZnS P6_3mc", "fit": 1}, "method": "One abrupt interface between two stoichiometric slabs in vacuum, at 0 K, with the film strained to the substrate. Indices are on the axes of each space group's standard setting. Each crystal was relaxed beforehand in r²SCAN+rVV10 in VASP. The learned potential PET-MAD ranked its faces and endings, and with D3 chose the arrangement, and but for magnetic metals and some other magnets set the film's thinning and inner displacements and each slab's far face, which DFT holds as they are. r²SCAN+rVV10 in our DFT code (PAW, 480 eV, dipole correction) relaxed up to 6 Å on each side of the interface, and the same atoms of each slab alone, for up to three pairs of endings. The values are those of the pair with the highest work of separation less the cost of its two cuts, which is the potential's less what the bare slabs gain in DFT. Band edges are those of the unstrained bulk crystals in HSE06, plus any spin–orbit shift from r²SCAN in VASP, lined up by the atoms' potentials in each slab's middle, and followed to the interface along any field there.", "check_against_measurements": {"summary": "The valence offsets were compared with published measurements on 103 pairs, whatever face was measured, and the conduction offsets on 40, many of them derived from measured gaps. They were 0.91 and 0.93 eV off (root mean square). Half of the valence offsets were within 0.38 eV, but 19 missed by over 1 eV, and the worst by 3.9 eV. Sorted afterwards, those with a face that is said to be made neutral by a partly filled plane, or with a warning of a field, did no better than predicting no change, and those with a gap of over 6 eV were about 1.2 eV off. The work and the dipole are unchecked. About a fifth of the library was added after this comparison: most of its magnets, ordered alloys and semimetals, every crystal of over 24 atoms, and those with Pr, Nd or a noble gas.", "properties": {"valence offset": {"bar": "missed, with a mean error in a change of 0.92 eV, against a bar of 0.35 and 1.76 for predicting no change", "least_change_taken_as_resolved": "0.95 eV"}, "conduction offset": {"bar": "missed, with a mean error in a change of 0.70 eV, against a bar of 0.35 and 1.42 for predicting no change", "least_change_taken_as_resolved": "0.95 eV"}}}, "known_limit": "Our DFT code often warns that a k-mesh, which is shifted off Γ, lacks the crystal's symmetry. For 107 bulk crystals with that warning, the HSE06 gaps were within 0.1 eV of VASP's. Its effect on the slabs is untested.", "warnings": ["Nothing tests how far the two crystals would react in time, or whether this interface could be grown. Other faces, endings or oxygen contents can give very different values."], "substrate": {"formula": "NaBr", "space_group": "Fm-3m", "lattice_lengths_A": [5.89, 5.89, 5.89], "face": "(110)", "cells_in_the_ending": 1, "outer_planes_before_relaxing": "NaBr, NaBr at 2.1 Å", "on_the_relaxed_bare_face": "each element's outermost atom lies at a depth of 0.0 Å for Br and 0.2 Å for Na", "hse06_gap_eV": 5.34, "r2scan_rvv10_gap_without_spin_orbit_coupling_eV": 5.01, "spin_orbit_coupling_included": true, "bare_ionisation_energy_eV": 6.93, "bare_electron_affinity_eV": 1.59}, "film": {"formula": "ZnS", "space_group": "P6_3mc", "lattice_lengths_A": [3.796, 3.796, 12.425], "face": "(10-10)", "cells_in_the_ending": 1, "outer_planes_before_relaxing": "ZnS, Zn₂S₂ at 1.1 Å, ZnS at 2.2 Å", "on_the_relaxed_bare_face": "each element's outermost atom lies at a depth of 0.0 Å for S and 0.6 Å for Zn", "note": "The lattice lengths are the unstrained crystal's, and the bare levels the strained film's.", "hse06_gap_eV": 3.44, "r2scan_rvv10_gap_without_spin_orbit_coupling_eV": 2.73, "spin_orbit_coupling_included": true, "bare_ionisation_energy_eV": 6.8, "bare_electron_affinity_eV": 3.36}, "fit": "3 cells of ZnS(10-10) on 6 of NaBr(110), with [1-210] along [001], in 147.2 Å² and 252 atoms; the film is strained by +3.5% and +0.6% in the plane and −1.7% along its normal", "values": {"valence_offset_eV": 1.19, "conduction_offset_eV": -0.7, "work_of_separation_J_per_m2": 0.36, "shortest_distance_across_A": 2.55, "interface_dipole_eV": 1.07, "alignment": "straddling (type I), with the lower conduction edge in ZnS and the higher valence edge in ZnS"}, "standard_errors": {}, "definitions": {"valence_offset_eV": "The film's valence edge less the substrate's.", "conduction_offset_eV": "The film's conduction edge less the substrate's.", "work_of_separation_J_per_m2": "The energy to part the interface into two relaxed slabs, with the film still strained.", "shortest_distance_across_A": "The shortest distance between an atom of the substrate and one of the film.", "interface_dipole_eV": "How far joining raises the film's levels against the substrate's, from where a common vacuum level puts them."}, "search": ["the learned potential PET-MAD, with D3's dispersion, relaxed 32 placings, and has a work of separation of 0.41 J/m² for this one", "NaBr ends, before relaxing and in one cell of its face, in NaBr, NaBr at 2.1 Å", "ZnS ends, before relaxing and in one cell of its face, in ZnS, Zn₂S₂ at 1.1 Å, ZnS at 2.2 Å", "this ZnS is the 4H polytype, with four planes of anions to a repeat"], "other_endings": [], "bonding": "shortest distance across 2.55 Å (Zn–Br, the film's atom first); contacts within 1.17 times their covalent radii and 0.7 Å of both atoms' shortest: Zn–Br 2.7 per nm² at 2.55–2.66 Å, S–Na 2.7 per nm² at 2.87–3.11 Å, Zn–Na 2.7 per nm² at 3.10–3.30 Å", "structure": {"cell_A": [[0.0, 11.78, 0.0], [-12.495, 0.0, 0.0], [0.0, 0.0, 50.4]], "symbols": "Na Br Na Br Na Br Na Br Na Br Na Br Na Br Na Br Na Br Na Br Na Br Na Br Na Br Na Br Na Br Na Br Na Br Na Br Na Br Na Br Na Br Na Br Na Br Na Br Na Br Na Br Na Br Na Br Na Br Na Br Na Br Na Br Na Br Na Br Na Br Na Br Na Br Na Br Na Br Na Br Na Br Na Br Na Br Na Br Na Br Na Br Na Br Na Br Na Br Na Br Na Br Na Br Na Br Na Br Zn S Zn Zn S S Zn S Zn S Zn Zn S S Zn S Zn S Zn Zn S S Zn S Zn S Zn Zn S S Zn S Zn S Zn Zn S S Zn S Zn S Zn Zn S S Zn S Zn S Zn Zn S S Zn S Zn S Zn Zn S S Zn S Zn S Zn Zn S S Zn S Zn S Zn Zn S S Zn S Zn S Zn Zn S S Zn S Zn S Zn Zn S S Zn S Zn S Zn Zn S S Zn S Zn S Zn Zn S S Zn S Zn S Zn Zn S S Zn S Zn S Zn Zn S S Zn S Zn S Zn Zn S S Zn S Zn S Zn Zn S S Zn S", "substrate_atoms": 108, "positions_from_the_learned_potential_A": [[-8.33, 0.0, 6.86], [-8.32, 2.94, 6.64], [-6.24, 2.95, 8.67], [-6.25, 11.78, 8.8], [-8.33, 11.78, 10.88], [-8.33, 2.94, 10.83], [-6.25, 2.95, 12.93], [-6.25, 0.0, 12.93], [-8.33, 0.0, 15.01], [-8.33, 2.95, 15.01], [-6.25, 2.95, 17.1], [-6.25, 0.0, 17.1], [-8.34, 0.01, 19.18], [-8.32, 2.94, 19.08], [-6.34, 2.95, 21.29], [-6.27, 0.02, 21.26], [-8.17, 11.76, 23.64], [-8.53, 2.99, 23.04], [-8.33, 5.89, 6.86], [-8.32, 8.83, 6.64], [-6.24, 8.84, 8.67], [-6.25, 5.89, 8.8], [-8.33, 5.89, 10.88], [-8.33, 8.83, 10.83], [-6.25, 8.84, 12.93], [-6.25, 5.89, 12.93], [-8.33, 5.89, 15.01], [-8.33, 8.84, 15.01], [-6.25, 8.84, 17.1], [-6.25, 5.89, 17.1], [-8.36, 5.9, 19.13], [-8.32, 8.85, 19.08], [-6.32, 8.86, 21.28], [-6.3, 5.9, 21.14], [-8.34, 5.87, 23.4], [-8.49, 8.76, 23.04], [-4.17, 0.0, 6.86], [-4.16, 2.94, 6.64], [-2.07, 2.95, 8.67], [-2.08, 11.78, 8.8], [-4.17, 11.78, 10.88], [-4.16, 2.94, 10.83], [-2.08, 2.95, 12.93], [-2.08, 0.0, 12.93], [-4.16, 0.0, 15.01], [-4.16, 2.95, 15.01], [-2.08, 2.95, 17.1], [-2.08, 0.0, 17.1], [-4.16, 0.02, 19.19], [-4.12, 2.94, 19.24], [-1.98, 2.99, 21.32], [-1.86, 0.04, 21.6], [-4.3, 0.06, 23.23], [-4.02, 2.96, 23.21], [-4.17, 5.89, 6.86], [-4.16, 8.83, 6.64], [-2.07, 8.84, 8.67], [-2.08, 5.89, 8.8], [-4.17, 5.89, 10.88], [-4.16, 8.83, 10.83], [-2.08, 8.84, 12.93], [-2.08, 5.89, 12.93], [-4.16, 5.89, 15.01], [-4.16, 8.84, 15.01], [-2.08, 8.84, 17.1], [-2.08, 5.89, 17.1], [-4.16, 5.9, 19.17], [-4.12, 8.86, 19.24], [-1.98, 8.88, 21.33], [-2.04, 5.93, 21.41], [-4.43, 5.94, 23.15], [-4.03, 8.92, 23.22], [-0.0, 0.0, 6.86], [-12.49, 2.94, 6.64], [-10.4, 2.95, 8.67], [-10.41, 11.78, 8.8], [-0.0, 11.78, 10.88], [-12.49, 2.94, 10.83], [-10.41, 2.95, 12.93], [-10.41, 0.0, 12.93], [0.0, 0.0, 15.01], [0.0, 2.95, 15.01], [-10.41, 2.95, 17.1], [-10.41, 0.0, 17.1], [-12.49, 0.01, 19.2], [-0.02, 2.95, 19.21], [-10.36, 2.95, 21.07], [-10.45, 11.78, 21.36], [-12.1, 0.07, 23.63], [-0.23, 3.26, 24.11], [-0.0, 5.89, 6.86], [-12.49, 8.83, 6.64], [-10.4, 8.84, 8.67], [-10.41, 5.89, 8.8], [-0.0, 5.89, 10.88], [-12.49, 8.83, 10.83], [-10.41, 8.84, 12.93], [-10.41, 5.89, 12.93], [0.0, 5.89, 15.01], [0.0, 8.84, 15.01], [-10.41, 8.84, 17.1], [-10.41, 5.89, 17.1], [-0.03, 5.9, 19.15], [-0.02, 8.85, 19.22], [-10.35, 8.85, 21.11], [-10.49, 5.9, 21.23], [-12.31, 5.97, 23.35], [-0.22, 8.69, 24.09], [-10.6, 0.13, 43.14], [-0.18, 0.13, 43.76], [-0.98, 2.09, 42.77], [-7.25, 2.09, 42.11], [-3.28, 2.1, 42.73], [-9.45, 2.1, 42.66], [-3.72, 4.06, 41.67], [-6.26, 4.06, 41.6], [-10.3, 2.1, 40.38], [-0.11, 2.09, 40.46], [-0.84, 0.13, 39.4], [-7.07, 0.12, 39.37], [-3.18, 0.14, 39.38], [-9.41, 0.13, 39.43], [-3.93, 2.11, 38.36], [-6.28, 2.09, 38.38], [-10.18, 0.14, 37.23], [-0.03, 0.12, 37.2], [-0.81, 2.08, 36.17], [-7.06, 2.08, 36.19], [-3.15, 2.11, 36.16], [-9.4, 2.1, 36.19], [-3.93, 4.07, 35.13], [-6.28, 4.05, 35.15], [-10.18, 2.11, 34.0], [-0.03, 2.09, 33.97], [-0.81, 0.12, 32.93], [-7.06, 0.12, 32.95], [-3.15, 0.14, 32.93], [-9.4, 0.14, 32.96], [-3.93, 2.11, 31.89], [-6.28, 2.09, 31.92], [-10.18, 0.14, 30.76], [-0.03, 0.12, 30.74], [-0.81, 2.1, 29.74], [-7.11, 2.13, 29.74], [-3.15, 2.05, 29.69], [-9.44, 2.1, 29.7], [-3.99, 4.04, 28.79], [-6.31, 4.07, 28.7], [-10.06, 2.1, 27.39], [-0.02, 2.06, 27.54], [-1.06, 0.13, 27.02], [-7.2, 0.13, 26.68], [-3.21, 0.11, 26.3], [-9.52, 0.12, 26.31], [-4.23, 2.24, 25.7], [-6.43, 2.0, 25.59], [-10.6, 4.06, 43.14], [-0.18, 4.06, 43.76], [-0.98, 6.02, 42.77], [-7.25, 6.02, 42.11], [-3.28, 6.02, 42.73], [-9.45, 6.02, 42.66], [-3.72, 7.99, 41.67], [-6.26, 7.98, 41.6], [-10.3, 6.02, 40.38], [-0.11, 6.02, 40.46], [-0.84, 4.06, 39.4], [-7.07, 4.05, 39.37], [-3.18, 4.07, 39.38], [-9.41, 4.06, 39.43], [-3.93, 6.03, 38.36], [-6.28, 6.01, 38.38], [-10.18, 4.07, 37.23], [-0.03, 4.05, 37.2], [-0.81, 6.01, 36.17], [-7.06, 6.01, 36.19], [-3.15, 6.03, 36.16], [-9.4, 6.03, 36.19], [-3.93, 8.0, 35.13], [-6.28, 7.98, 35.15], [-10.18, 6.03, 34.0], [-0.03, 6.01, 33.97], [-0.81, 4.05, 32.93], [-7.06, 4.05, 32.95], [-3.15, 4.07, 32.93], [-9.4, 4.07, 32.96], [-3.93, 6.03, 31.89], [-6.28, 6.01, 31.92], [-10.18, 4.07, 30.76], [-0.03, 4.05, 30.74], [-0.78, 6.01, 29.62], [-7.1, 6.02, 29.72], [-3.14, 6.02, 29.73], [-9.43, 6.03, 29.76], [-4.0, 8.0, 28.8], [-6.32, 7.97, 28.68], [-10.08, 6.02, 27.5], [-0.04, 6.0, 27.36], [-0.79, 3.97, 26.47], [-7.21, 4.0, 26.45], [-3.13, 4.06, 26.59], [-9.5, 4.1, 26.4], [-4.24, 6.02, 26.23], [-6.31, 6.01, 25.44], [-10.6, 7.99, 43.14], [-0.18, 7.98, 43.76], [-0.98, 9.95, 42.77], [-7.25, 9.95, 42.11], [-3.28, 9.95, 42.73], [-9.45, 9.95, 42.66], [-3.72, 0.13, 41.67], [-6.26, 0.13, 41.6], [-10.3, 9.95, 40.38], [-0.11, 9.95, 40.46], [-0.84, 7.98, 39.4], [-7.07, 7.98, 39.37], [-3.18, 7.99, 39.38], [-9.41, 7.99, 39.43], [-3.93, 9.96, 38.36], [-6.28, 9.94, 38.38], [-10.18, 8.0, 37.23], [-0.03, 7.98, 37.2], [-0.81, 9.94, 36.17], [-7.06, 9.94, 36.19], [-3.15, 9.96, 36.16], [-9.4, 9.96, 36.19], [-3.93, 0.14, 35.13], [-6.28, 0.12, 35.15], [-10.18, 9.96, 34.0], [-0.03, 9.94, 33.97], [-0.81, 7.97, 32.93], [-7.06, 7.97, 32.95], [-3.15, 8.0, 32.93], [-9.4, 7.99, 32.96], [-3.93, 9.96, 31.89], [-6.28, 9.94, 31.92], [-10.18, 8.0, 30.76], [-0.03, 7.98, 30.74], [-0.81, 9.93, 29.73], [-7.1, 9.9, 29.74], [-3.16, 9.99, 29.7], [-9.44, 9.96, 29.71], [-4.02, 0.13, 28.62], [-6.32, 0.12, 28.82], [-10.06, 9.94, 27.41], [-0.02, 9.96, 27.53], [-0.78, 8.04, 26.47], [-7.22, 8.03, 26.42], [-3.13, 7.97, 26.61], [-9.51, 7.95, 26.42], [-4.24, 9.76, 25.7], [-6.43, 10.05, 25.56]], "relaxed_positions_A": [[-8.33, 0.0, 6.86], [-8.32, 2.94, 6.64], [-6.24, 2.95, 8.67], [-6.25, 11.78, 8.8], [-8.33, 11.78, 10.88], [-8.33, 2.94, 10.83], [-6.25, 2.95, 12.93], [-6.25, 0.0, 12.93], [-8.33, 0.0, 15.01], [-8.33, 2.95, 15.01], [-6.25, 2.95, 17.1], [-6.25, 0.0, 17.1], [-8.34, 0.01, 19.21], [-8.33, 2.94, 19.07], [-6.33, 2.95, 21.31], [-6.27, 0.02, 21.25], [-8.17, 11.77, 23.65], [-8.53, 2.98, 23.04], [-8.33, 5.89, 6.86], [-8.32, 8.83, 6.64], [-6.24, 8.84, 8.67], [-6.25, 5.89, 8.8], [-8.33, 5.89, 10.88], [-8.33, 8.83, 10.83], [-6.25, 8.84, 12.93], [-6.25, 5.89, 12.93], [-8.33, 5.89, 15.01], [-8.33, 8.84, 15.01], [-6.25, 8.84, 17.1], [-6.25, 5.89, 17.1], [-8.36, 5.9, 19.16], [-8.33, 8.85, 19.07], [-6.32, 8.86, 21.29], [-6.3, 5.9, 21.14], [-8.36, 5.87, 23.45], [-8.48, 8.77, 23.04], [-4.17, 0.0, 6.86], [-4.16, 2.94, 6.64], [-2.07, 2.95, 8.67], [-2.08, 11.78, 8.8], [-4.17, 11.78, 10.88], [-4.16, 2.94, 10.83], [-2.08, 2.95, 12.93], [-2.08, 0.0, 12.93], [-4.16, 0.0, 15.01], [-4.16, 2.95, 15.01], [-2.08, 2.95, 17.1], [-2.08, 0.0, 17.1], [-4.15, 0.01, 19.23], [-4.12, 2.94, 19.22], [-1.97, 2.99, 21.34], [-1.87, 0.04, 21.57], [-4.3, 0.06, 23.25], [-4.03, 2.96, 23.2], [-4.17, 5.89, 6.86], [-4.16, 8.83, 6.64], [-2.07, 8.84, 8.67], [-2.08, 5.89, 8.8], [-4.17, 5.89, 10.88], [-4.16, 8.83, 10.83], [-2.08, 8.84, 12.93], [-2.08, 5.89, 12.93], [-4.16, 5.89, 15.01], [-4.16, 8.84, 15.01], [-2.08, 8.84, 17.1], [-2.08, 5.89, 17.1], [-4.16, 5.9, 19.19], [-4.12, 8.86, 19.22], [-1.98, 8.88, 21.35], [-2.05, 5.93, 21.38], [-4.42, 5.94, 23.16], [-4.04, 8.92, 23.22], [-0.0, 0.0, 6.86], [-12.49, 2.94, 6.64], [-10.4, 2.95, 8.67], [-10.41, 11.78, 8.8], [-0.0, 11.78, 10.88], [-12.49, 2.94, 10.83], [-10.41, 2.95, 12.93], [-10.41, 0.0, 12.93], [0.0, 0.0, 15.01], [0.0, 2.95, 15.01], [-10.41, 2.95, 17.1], [-10.41, 0.0, 17.1], [-12.5, 0.01, 19.23], [-0.02, 2.95, 19.2], [-10.38, 2.96, 21.1], [-10.45, 11.78, 21.34], [-12.08, 0.07, 23.67], [-0.24, 3.25, 24.09], [-0.0, 5.89, 6.86], [-12.49, 8.83, 6.64], [-10.4, 8.84, 8.67], [-10.41, 5.89, 8.8], [-0.0, 5.89, 10.88], [-12.49, 8.83, 10.83], [-10.41, 8.84, 12.93], [-10.41, 5.89, 12.93], [0.0, 5.89, 15.01], [0.0, 8.84, 15.01], [-10.41, 8.84, 17.1], [-10.41, 5.89, 17.1], [-0.03, 5.9, 19.17], [-0.02, 8.85, 19.21], [-10.38, 8.85, 21.13], [-10.5, 5.9, 21.23], [-12.33, 5.96, 23.37], [-0.23, 8.68, 24.07], [-10.6, 0.13, 43.14], [-0.18, 0.12, 43.76], [-0.99, 2.09, 42.77], [-7.26, 2.09, 42.11], [-3.28, 2.09, 42.73], [-9.45, 2.09, 42.66], [-3.72, 4.05, 41.67], [-6.26, 4.05, 41.6], [-10.31, 2.09, 40.38], [-0.11, 2.09, 40.46], [-0.84, 0.12, 39.4], [-7.07, 0.12, 39.37], [-3.18, 0.13, 39.38], [-9.41, 0.13, 39.43], [-3.94, 2.1, 38.36], [-6.28, 2.08, 38.38], [-10.19, 0.14, 37.23], [-0.04, 0.12, 37.2], [-0.81, 2.08, 36.17], [-7.06, 2.08, 36.19], [-3.16, 2.1, 36.16], [-9.4, 2.1, 36.19], [-3.94, 4.06, 35.13], [-6.28, 4.04, 35.15], [-10.19, 2.1, 34.0], [-0.04, 2.08, 33.97], [-0.81, 0.11, 32.93], [-7.06, 0.11, 32.95], [-3.16, 0.14, 32.93], [-9.4, 0.13, 32.96], [-3.94, 2.1, 31.89], [-6.28, 2.08, 31.92], [-10.19, 0.14, 30.76], [-0.04, 0.12, 30.74], [-0.8, 2.09, 29.75], [-7.11, 2.13, 29.75], [-3.15, 2.05, 29.69], [-9.44, 2.09, 29.69], [-3.99, 4.03, 28.8], [-6.31, 4.07, 28.7], [-10.05, 2.1, 27.4], [-0.01, 2.06, 27.54], [-1.05, 0.12, 27.02], [-7.21, 0.13, 26.68], [-3.2, 0.11, 26.3], [-9.52, 0.12, 26.3], [-4.23, 2.23, 25.74], [-6.42, 2.0, 25.59], [-10.6, 4.05, 43.14], [-0.18, 4.05, 43.76], [-0.99, 6.01, 42.77], [-7.26, 6.01, 42.11], [-3.28, 6.02, 42.73], [-9.45, 6.02, 42.66], [-3.72, 7.98, 41.67], [-6.26, 7.98, 41.6], [-10.31, 6.02, 40.38], [-0.11, 6.01, 40.46], [-0.84, 4.05, 39.4], [-7.07, 4.04, 39.37], [-3.18, 4.06, 39.38], [-9.41, 4.05, 39.43], [-3.94, 6.03, 38.36], [-6.28, 6.01, 38.38], [-10.19, 4.06, 37.23], [-0.04, 4.04, 37.2], [-0.81, 6.0, 36.17], [-7.06, 6.0, 36.19], [-3.16, 6.03, 36.16], [-9.4, 6.02, 36.19], [-3.94, 7.99, 35.13], [-6.28, 7.97, 35.15], [-10.19, 6.03, 34.0], [-0.04, 6.01, 33.97], [-0.81, 4.04, 32.93], [-7.06, 4.04, 32.95], [-3.16, 4.06, 32.93], [-9.4, 4.06, 32.96], [-3.94, 6.03, 31.89], [-6.28, 6.01, 31.92], [-10.19, 4.06, 30.76], [-0.04, 4.04, 30.74], [-0.78, 6.01, 29.63], [-7.1, 6.02, 29.73], [-3.13, 6.01, 29.72], [-9.43, 6.02, 29.76], [-4.0, 8.0, 28.81], [-6.31, 7.97, 28.68], [-10.07, 6.02, 27.5], [-0.03, 6.0, 27.36], [-0.79, 3.97, 26.48], [-7.21, 4.0, 26.45], [-3.13, 4.06, 26.58], [-9.49, 4.1, 26.39], [-4.25, 6.02, 26.25], [-6.3, 6.01, 25.44], [-10.6, 7.98, 43.14], [-0.18, 7.98, 43.76], [-0.99, 9.94, 42.77], [-7.26, 9.94, 42.11], [-3.28, 9.94, 42.73], [-9.45, 9.94, 42.66], [-3.72, 0.13, 41.67], [-6.26, 0.12, 41.6], [-10.31, 9.94, 40.38], [-0.11, 9.94, 40.46], [-0.84, 7.98, 39.4], [-7.07, 7.97, 39.37], [-3.18, 7.99, 39.38], [-9.41, 7.98, 39.43], [-3.94, 9.95, 38.36], [-6.28, 9.93, 38.38], [-10.19, 7.99, 37.23], [-0.04, 7.97, 37.2], [-0.81, 9.93, 36.17], [-7.06, 9.93, 36.19], [-3.16, 9.95, 36.16], [-9.4, 9.95, 36.19], [-3.94, 0.14, 35.13], [-6.28, 0.12, 35.15], [-10.19, 9.95, 34.0], [-0.04, 9.93, 33.97], [-0.81, 7.97, 32.93], [-7.06, 7.97, 32.95], [-3.16, 7.99, 32.93], [-9.4, 7.99, 32.96], [-3.94, 9.95, 31.89], [-6.28, 9.93, 31.92], [-10.19, 7.99, 30.76], [-0.04, 7.97, 30.74], [-0.8, 9.92, 29.74], [-7.11, 9.89, 29.75], [-3.15, 9.98, 29.69], [-9.44, 9.95, 29.71], [-4.03, 0.12, 28.64], [-6.33, 0.12, 28.82], [-10.05, 9.93, 27.42], [-0.01, 9.96, 27.53], [-0.78, 8.04, 26.48], [-7.22, 8.02, 26.42], [-3.12, 7.96, 26.6], [-9.5, 7.94, 26.41], [-4.24, 9.76, 25.74], [-6.43, 10.04, 25.56]], "largest_force_eV_per_A": 0.038}, "run_times": ["structure search with the learned potential PET-MAD and D3 (252 atoms): 487 s on 16 vCPUs (AMD EPYC).", "r²SCAN+rVV10 potentials and edges of a bulk crystal in our DFT code, 2 runs (2 to 8 atoms): 4 to 7 s each on 16 vCPUs (AMD EPYC).", "HSE06 band edges of a bulk crystal in our DFT code, 2 runs (2 to 8 atoms): 5 to 20 s each on 16 vCPUs (AMD EPYC, Intel Xeon).", "r²SCAN+rVV10 relaxation of a slab in our DFT code, 3 runs (108 to 252 atoms): 62 to 714 s each on 16 vCPUs (AMD EPYC, Intel Xeon).", "r²SCAN+rVV10 single point of a slab in our DFT code, 3 runs (108 to 252 atoms): 47 to 468 s each on 16 vCPUs (Intel Xeon)."]}